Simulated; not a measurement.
{"property": "energy of slip along a plane", "host": "Ga2O3", "host_structure": "β-phase", "slip": "slip by [0 1 0] on (-2 0 1)", "series": ["The slip by [0 1 0] on (-2 0 1) in β-phase crystals", "Slip in β-phase Ga2O3"], "definition": "It's the generalised stacking-fault energy: the excess over the perfect crystal, for each unit of area, as the crystal above a plane slips on that below. Its highest value is the unstable fault energy, and isn't a dislocation's Peierls barrier. On the straight path the atoms and the cell relax only along the normal. Its second half mirrors its first. On the free path they also relax sideways, at right angles to the vector. No atom relaxes along the vector, and the plane keeps its smallest cell, so a lower route may exist. This slip was chosen for its wide gap and short vector, and needn't be one that the crystal uses. Where the plane has unlike gaps between its layers of atoms, the curve is for one of them, which the structure shows.", "method": "r²SCAN, with plane waves and PAW, in a leaning periodic cell of 50 atoms with no vacuum, and one slip plane in its 23 Å. The learned potential PET-MAD mapped 121 shifts, up to 1.1 Å to either side of the straight path, in each of 3 gaps between atomic planes, and chose the gap. Its lowest route gave the free path's starts. The plane waves faded out smoothly about a cutoff of 540 eV, with Gaussian smearing of 0.05 eV, and energies are taken to zero width. It was relaxed on 9×4×1 (generalised) k-points, and its energy is on 15×6×1 (generalised). The DFT code's search for lower electronic states ran on each final structure, and included magnetic ones. HSE06, PBEsol and LDA repeated the highest points as single points on r²SCAN's structures, at 510, 510 and 510 eV. The structures were scaled by 1.002 for PBEsol and 0.992 for LDA, which brings the pure host to that functional's own volume. HSE06 took the coarser mesh, and its energies add r²SCAN's change from that to the finer one. There is no spin–orbit coupling, and no vibration or temperature. Neighbours are listed out to 2.24 Å, or to 1.22 times the nearest one's distance if that is more.", "known_errors": "The energy of slip hasn't been checked against measurements. Cells half as long again moved six curves' tops by 0.3% on average. A search on a wider grid, with about four times the points, found no lower unbroken path for any of 20 curves drawn at random.", "geometry_r2SCAN": {"vector_in_the_printed_cells_ang": [3.04, 0.0, 0.0], "its_length_ang": 3.04, "gap_between_the_atomic_planes_ang": 1.067}, "straight_path": {"highest_energy_mJ_per_m2": {"r2SCAN": 1365, "HSE06": 1427, "PBEsol": 1230, "LDA": 1268}, "agreement": "The methods agree on the sign. They span 197, or 15% of their mean size.", "its_share_of_the_vector": 0.5, "steepest_slope_r2SCAN_GPa": 14.77, "curve_r2SCAN": {"share_of_the_vector": [0.083, 0.167, 0.25, 0.333, 0.417, 0.5], "energy_mJ_per_m2": [60.5, 242, 537, 903, 1230, 1365], "restoring_stress_GPa": [4.78, 9.51, 13.52, 14.66, 10.06, 0.0], "expansion_along_the_normal_ang": [0.0, -0.01, -0.02, -0.02, -0.03, -0.03], "gap_on_the_mesh_eV": [3.26, 3.21, 3.11, 2.97, 2.84, 2.79], "shortest_distance_across_the_plane_ang": ["O–Ga 1.87", "Ga–O 1.89", "O–Ga 1.93", "O–Ga 2.00", "O–Ga 2.11", "Ga–O 2.26"]}, "at_the_highest_point_r2SCAN": {"on_the_coarser_mesh_mJ_per_m2": 1365, "nearest_inequivalent_atoms": [{"element": "Ga", "height_ang": -2.4, "neighbours_ang": "2 O at 1.933, 1 O at 1.938, 1 O at 1.981, 2 O at 2.138", "bader_charge_e": 2.01}, {"element": "Ga", "height_ang": -2.29, "neighbours_ang": "2 O at 1.936, 1 O at 1.953, 1 O at 2.032, 2 O at 2.084", "bader_charge_e": 2.02}, {"element": "O", "height_ang": -1.29, "neighbours_ang": "1 Ga at 1.875, 2 Ga at 1.936", "bader_charge_e": -1.32}, {"element": "O", "height_ang": -1.25, "neighbours_ang": "1 Ga at 2.032, 2 Ga at 2.138, 2 Ga at 2.257", "bader_charge_e": -1.34}, {"element": "O", "height_ang": -1.15, "neighbours_ang": "2 Ga at 1.893, 1 Ga at 1.938", "bader_charge_e": -1.3}, {"element": "Ga", "height_ang": -0.42, "neighbours_ang": "1 O at 1.875, 2 O at 1.893, 2 O at 2.257", "bader_charge_e": 1.95}], "cell_ang": [[3.04, 0.0, 0.0], [1.52, 7.37, 0.0], [-1.52, -2.392, 23.425]], "atoms_ang": ["Ga 1.520 3.933 0.552", "O 3.040 4.792 1.127", "O 1.520 2.274 1.336", "O 0.000 -0.129 1.346", "Ga 3.040 1.614 2.351", "Ga 3.040 6.273 2.377", "O 1.520 0.646 3.378", "O 1.520 5.613 3.393", "O 3.040 3.095 3.606", "Ga 1.520 3.954 4.176", "Ga 1.520 0.506 5.243", "O 3.040 1.365 5.819", "O 3.040 6.218 5.993", "O 1.520 3.815 6.047", "Ga 1.520 5.558 6.989", "Ga 3.040 2.846 7.093", "O 3.040 4.589 8.138", "O 1.520 2.187 8.094", "O 0.000 -0.331 8.238", "Ga 1.520 0.528 8.969", "Ga 1.520 4.450 9.801", "O 3.040 5.309 10.532", "O 1.520 2.791 10.677", "O 0.000 0.389 10.633", "Ga 0.000 2.132 11.678", "Ga 1.520 -0.580 11.782", "O 1.520 1.163 12.723", "O 0.000 -1.240 12.778", "O 3.040 3.613 12.951", "Ga 1.520 4.472 13.528", "Ga 1.520 1.024 14.595", "O 0.000 1.883 15.165", "O 1.520 -0.635 15.378", "O 1.520 4.332 15.392", "Ga 0.000 -1.295 16.393", "Ga 0.000 3.364 16.419", "O 3.040 5.106 17.425", "O 1.520 2.704 17.434", "O 0.000 0.186 17.643", "Ga 1.520 1.045 18.219", "Ga 3.040 4.967 19.286", "O 0.000 -1.544 19.861", "O 0.000 3.309 20.069", "O 1.520 0.906 20.081", "Ga 1.520 2.649 21.084", "Ga 0.000 -0.063 21.112", "O 0.000 1.680 22.115", "O 1.520 -0.723 22.127", "O 1.520 4.130 22.334", "Ga 3.040 4.989 22.910"]}}, "free_path": {"highest_energy_mJ_per_m2": {"r2SCAN": 761, "HSE06": 811, "PBEsol": 669, "LDA": 678}, "agreement": "The methods agree on the sign. They span 142, or 19% of their mean size.", "its_share_of_the_vector": 0.39, "curve_r2SCAN": {"share_of_the_vector": [0.083, 0.167, 0.25, 0.333, 0.39, 0.417, 0.5, 0.583, 0.667, 0.75, 0.833, 0.917], "energy_mJ_per_m2": [59.8, 231, 476, 703, 761, 752, 704, 752, 703, 476, 231, 59.8], "restoring_stress_GPa": [4.67, 8.59, 10.2, 6.5, -0.04, -2.0, 0.0, 2.0, -6.5, -10.2, -8.59, -4.67], "expansion_along_the_normal_ang": [0.0, 0.0, -0.02, -0.06, -0.1, -0.12, -0.14, -0.12, -0.06, -0.02, 0.0, 0.0], "move_to_the_side_ang": [0.02, 0.08, 0.18, 0.35, 0.52, 0.57, 0.54, 0.57, 0.35, 0.18, 0.08, 0.02], "gap_on_the_mesh_eV": [3.26, 3.21, 3.12, 3.04, 3.04, 3.06, 3.05, 3.06, 3.04, 3.12, 3.21, 3.26], "shortest_distance_across_the_plane_ang": ["Ga–O 1.87", "Ga–O 1.89", "Ga–O 1.92", "O–Ga 1.95", "Ga–O 1.99", "Ga–O 2.01", "Ga–O 2.11", "Ga–O 2.01", "O–Ga 1.95", "Ga–O 1.92", "Ga–O 1.89", "Ga–O 1.87"]}, "at_the_highest_point_r2SCAN": {"on_the_coarser_mesh_mJ_per_m2": 761, "nearest_inequivalent_atoms": [{"element": "Ga", "height_ang": -2.46, "neighbours_ang": "2 O at 1.908, 1 O at 1.923, 1 O at 1.940, 2 O at 2.221", "bader_charge_e": 2.0}, {"element": "Ga", "height_ang": -2.16, "neighbours_ang": "2 O at 1.915, 1 O at 1.970, 1 O at 1.995, 2 O at 2.139", "bader_charge_e": 2.03}, {"element": "O", "height_ang": -1.29, "neighbours_ang": "1 Ga at 1.853, 2 Ga at 1.915", "bader_charge_e": -1.32}, {"element": "O", "height_ang": -1.19, "neighbours_ang": "1 Ga at 1.988, 1 Ga at 1.995, 2 Ga at 2.221", "bader_charge_e": -1.34}, {"element": "O", "height_ang": -1.04, "neighbours_ang": "3 Ga at 1.923, 1 Ga at 2.341", "bader_charge_e": -1.33}, {"element": "Ga", "height_ang": -0.34, "neighbours_ang": "1 O at 1.853, 2 O at 1.923, 1 O at 1.987", "bader_charge_e": 1.98}], "cell_ang": [[3.04, 0.0, 0.0], [1.52, 7.37, 0.0], [1.185, -1.867, 23.35]], "atoms_ang": ["Ga 1.520 3.928 0.601", "O 3.040 4.784 1.178", "O 1.520 2.269 1.381", "O 4.560 7.228 1.400", "Ga 3.040 1.605 2.389", "Ga 3.040 6.258 2.439", "O 1.520 0.645 3.424", "O 1.520 5.588 3.443", "O 3.040 3.078 3.658", "Ga 1.520 3.931 4.240", "Ga 1.520 0.573 5.287", "O 3.040 1.396 5.878", "O 3.040 6.239 5.994", "O 1.520 3.826 6.117", "Ga 4.560 5.582 6.942", "Ga 3.040 2.821 7.238", "O 3.040 4.567 8.204", "O 1.520 2.046 8.109", "O 3.040 -0.487 8.358", "Ga 1.520 0.458 9.062", "Ga 4.225 5.019 9.734", "O 2.705 5.962 10.439", "O 4.225 3.429 10.687", "O 2.705 0.909 10.591", "Ga 2.705 2.654 11.557", "Ga 1.185 -0.107 11.855", "O 4.225 1.649 12.679", "O 2.705 -0.764 12.803", "O 2.705 4.079 12.918", "Ga 4.225 4.902 13.509", "Ga 4.225 1.544 14.557", "O 2.705 2.397 15.138", "O 1.185 -0.113 15.353", "O 4.225 4.831 15.372", "Ga 2.705 -0.782 16.357", "Ga 2.705 3.870 16.407", "O 2.705 5.616 17.397", "O 4.225 3.206 17.415", "O 2.705 0.691 17.618", "Ga 4.225 1.547 18.196", "Ga 2.705 5.480 19.260", "O 2.705 -1.032 19.837", "O 2.705 3.821 20.042", "O 4.225 1.415 20.057", "Ga 4.225 3.160 21.056", "Ga 2.705 0.447 21.091", "O 2.705 2.193 22.089", "O 4.225 -0.213 22.104", "O 4.225 4.640 22.310", "Ga 2.705 5.497 22.887"]}}, "perfect_crystal_r2SCAN": {"space_group": "C2/m (12)", "unstrained_cell_to_which_the_indices_refer": {"a_ang": 12.257, "b_ang": 3.04, "c_ang": 5.809, "alpha": 90.0, "beta": 103.805, "gamma": 90.0}, "bulk_modulus_at_fixed_shape_and_sites_GPa": 212, "unstrained_gap_eV": 3.02, "atoms": [{"element": "Ga", "neighbours_ang": "3 O at 1.837, 1 O at 1.867", "bader_charge_e": 1.96}, {"element": "O", "neighbours_ang": "2 Ga at 1.838, 1 Ga at 1.939", "bader_charge_e": -1.33}, {"element": "O", "neighbours_ang": "1 Ga at 1.834, 2 Ga at 1.943", "bader_charge_e": -1.33}, {"element": "O", "neighbours_ang": "1 Ga at 1.867, 1 Ga at 2.011, 2 Ga at 2.076", "bader_charge_e": -1.33}, {"element": "Ga", "neighbours_ang": "3 O at 1.942, 1 O at 2.011, 2 O at 2.076", "bader_charge_e": 2.03}]}, "run_times": ["r²SCAN relaxation of the perfect crystal, in the DFT code (10 atoms): 95 s on 8 vCPUs (AMD EPYC).", "a search of paths of slip on the learned potential PET-MAD (30 atoms): 77 s on 16 vCPUs (AMD EPYC).", "r²SCAN single points of the perfect crystal, in the DFT code (50 atoms): 214 s on 8 vCPUs (AMD EPYC).", "r²SCAN relaxations and single points along a slip, in the DFT code, 19 runs (50 atoms): 136 to 677 s each on 16 vCPUs (AMD EPYC, AMD EPYC 9755, Intel Xeon, Intel Xeon 6975P-C, Intel Xeon Platinum 8488C).", "HSE06 single points on r²SCAN's structures, in the DFT code (50 atoms): 1,408 s on 16 vCPUs (Intel Xeon).", "PBEsol search for the perfect crystal's volume, in the DFT code (10 atoms): 136 s on 8 vCPUs (Intel Xeon).", "PBEsol single points on r²SCAN's structures, in the DFT code (50 atoms): 526 s on 16 vCPUs (Intel Xeon).", "LDA search for the perfect crystal's volume, in the DFT code (10 atoms): 134 s on 8 vCPUs (Intel Xeon).", "LDA single points on r²SCAN's structures, in the DFT code (50 atoms): 286 s on 16 vCPUs (Intel Xeon)."]}